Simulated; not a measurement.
{"series": "Competing phases: perovskite AZrO₃, stress-free", "what_changes": "A", "about": "These values are gathered from the members' own records, and the series may have further members that aren't given here. A pair of members is compared in the methods that have both. The methods disagree on it if two put it in opposite orders, each by more than any stated margin, and it's otherwise too close to tell if one is within that margin. Signs are counted likewise. A percentage is null where the mean size is within the margin. Agreement between methods doesn't show that they're right.", "quantities": [{"quantity": "the ilmenite-type phase's energy over the perovskite one's, in meV per formula unit", "methods_and_checks": ["DFT in VASP at 0 K, in small ordered cells, from structures that the learned potential PET-MAD proposed. Each functional has its own relaxations, but for HSE06, which is on the r²SCAN+rVV10 structures. For such cells it has no check against measurements."], "members": [{"member": "Ba", "r²SCAN+rVV10": 708.7, "PBEsol": 555.5, "LDA": 618.9, "HSE06": 542.2}, {"member": "Ca", "r²SCAN+rVV10": 125.0, "PBEsol": 65.4, "LDA": 100.9, "HSE06": 37.6}, {"member": "Cd", "note": "The perovskite cell ends in another form in r²SCAN+rVV10 than in PBEsol and the LDA, so their values are for different structures, in which some distances differ by about 0.6 Å or more, even at one volume. HSE06's energy for the perovskite cell isn't for the form that r²SCAN+rVV10 kept, but for another of that functional's relaxed forms, which HSE06 puts 39 meV per formula unit lower.", "r²SCAN+rVV10": 19.7, "PBEsol": -19.5, "LDA": -8.7, "HSE06": -24.3}, {"member": "Pb", "note": "The ilmenite-type cell ends in another form in the LDA than in r²SCAN+rVV10 and PBEsol, so their values are for different structures, in which some distances differ by about 0.7 Å or more, even at one volume.", "r²SCAN+rVV10": 314.1, "PBEsol": 227.5, "LDA": 282.0, "HSE06": 90.5}, {"member": "Sr", "r²SCAN+rVV10": 401.4, "PBEsol": 303.0, "LDA": 352.8, "HSE06": 278.8}], "agreement": {"margin": 1.5, "all methods": {"on_each_member's_sign": {"agree": 4, "disagree": 1}, "on_each_pair's_order": {"agree": 10, "disagree": 0}}, "PBEsol against r²SCAN+rVV10": {"on_each_member's_sign": {"agree": 4, "disagree": 1}, "on_each_pair's_order": {"agree": 10, "disagree": 0}, "mean_difference": -87.4, "mean_absolute_difference_as_percent_of_the_mean_size": 27.9, "mean_absolute_difference_in_changes_between_members_as_percent_of_their_mean_size": 16.1}, "LDA against r²SCAN+rVV10": {"on_each_member's_sign": {"agree": 4, "disagree": 1}, "on_each_pair's_order": {"agree": 10, "disagree": 0}, "mean_difference": -44.6, "mean_absolute_difference_as_percent_of_the_mean_size": 14.2, "mean_absolute_difference_in_changes_between_members_as_percent_of_their_mean_size": 9.2}, "HSE06 against r²SCAN+rVV10": {"on_each_member's_sign": {"agree": 4, "disagree": 1}, "on_each_pair's_order": {"agree": 10, "disagree": 0}, "mean_difference": -129.0, "mean_absolute_difference_as_percent_of_the_mean_size": 41.1, "mean_absolute_difference_in_changes_between_members_as_percent_of_their_mean_size": 26.5}}}, {"quantity": "the 4H hexagonal phase's energy over the perovskite one's, in meV per formula unit", "methods_and_checks": ["DFT in VASP at 0 K, in small ordered cells, from structures that the learned potential PET-MAD proposed. Each functional has its own relaxations, but for HSE06, which is on the r²SCAN+rVV10 structures. For such cells it has no check against measurements."], "members": [{"member": "Ba", "r²SCAN+rVV10": 707.5, "PBEsol": 611.0, "LDA": 691.8, "HSE06": 596.0}, {"member": "Ca", "r²SCAN+rVV10": 599.3, "PBEsol": 498.1, "LDA": 576.4, "HSE06": 472.9}, {"member": "Cd", "note": "The perovskite cell ends in another form in r²SCAN+rVV10 than in PBEsol and the LDA, so their values are for different structures, in which some distances differ by about 0.6 Å or more, even at one volume. HSE06's energy for the perovskite cell isn't for the form that r²SCAN+rVV10 kept, but for another of that functional's relaxed forms, which HSE06 puts 39 meV per formula unit lower.", "r²SCAN+rVV10": 395.2, "PBEsol": 276.7, "LDA": 328.0, "HSE06": 261.8}, {"member": "Pb", "r²SCAN+rVV10": 457.8, "PBEsol": 381.7, "LDA": 460.2, "HSE06": 285.6}, {"member": "Sr", "r²SCAN+rVV10": 706.4, "PBEsol": 592.2, "LDA": 676.4, "HSE06": 573.5}], "agreement": {"margin": 1.5, "all methods": {"on_each_member's_sign": {"agree": 5, "disagree": 0}, "on_each_pair's_order": {"agree": 9, "disagree": 0, "too_close_to_tell": 1}}, "PBEsol against r²SCAN+rVV10": {"on_each_member's_sign": {"agree": 5, "disagree": 0}, "on_each_pair's_order": {"agree": 9, "disagree": 0, "too_close_to_tell": 1}, "mean_difference": -101.0, "mean_absolute_difference_as_percent_of_the_mean_size": 17.7, "mean_absolute_difference_in_changes_between_members_as_percent_of_their_mean_size": 11.7}, "LDA against r²SCAN+rVV10": {"on_each_member's_sign": {"agree": 5, "disagree": 0}, "on_each_pair's_order": {"agree": 9, "disagree": 0, "too_close_to_tell": 1}, "mean_difference": -26.7, "mean_absolute_difference_as_percent_of_the_mean_size": 4.8, "mean_absolute_difference_in_changes_between_members_as_percent_of_their_mean_size": 17.6}, "HSE06 against r²SCAN+rVV10": {"on_each_member's_sign": {"agree": 5, "disagree": 0}, "on_each_pair's_order": {"agree": 9, "disagree": 0, "too_close_to_tell": 1}, "mean_difference": -135.0, "mean_absolute_difference_as_percent_of_the_mean_size": 23.6, "mean_absolute_difference_in_changes_between_members_as_percent_of_their_mean_size": 14.7}}}, {"quantity": "the defect-pyrochlore phase's energy over the perovskite one's, in meV per formula unit", "methods_and_checks": ["DFT in VASP at 0 K, in small ordered cells, from structures that the learned potential PET-MAD proposed. Each functional has its own relaxations, but for HSE06, which is on the r²SCAN+rVV10 structures. For such cells it has no check against measurements."], "members": [{"member": "Ba", "r²SCAN+rVV10": 1593.2, "PBEsol": 1437.7, "LDA": 1485.8, "HSE06": 1423.4}, {"member": "Ca", "note": "From some starts the learned potential relaxed the defect-pyrochlore cell into another structure, which it put about 1381 meV per formula unit lower, so that cell is probably only metastable.", "r²SCAN+rVV10": 1850.1, "PBEsol": 1705.3, "LDA": 1778.3, "HSE06": 1717.0}, {"member": "Cd", "note": "The perovskite cell ends in another form in r²SCAN+rVV10 than in PBEsol and the LDA, so their values are for different structures, in which some distances differ by about 0.6 Å or more, even at one volume. From some starts the learned potential relaxed the defect-pyrochlore cell into another structure, which it put about 1550 meV per formula unit lower, so that cell is probably only metastable. HSE06's energy for the perovskite cell isn't for the form that r²SCAN+rVV10 kept, but for another of that functional's relaxed forms, which HSE06 puts 39 meV per formula unit lower.", "r²SCAN+rVV10": 1881.3, "PBEsol": 1762.8, "LDA": 1873.8, "HSE06": 1813.6}, {"member": "Pb", "r²SCAN+rVV10": 661.0, "PBEsol": 594.2, "LDA": 669.0, "HSE06": 424.8}, {"member": "Sr", "r²SCAN+rVV10": 1620.4, "PBEsol": 1475.3, "LDA": 1489.3, "HSE06": 1557.1}], "agreement": {"margin": 1.5, "all methods": {"on_each_member's_sign": {"agree": 5, "disagree": 0}, "on_each_pair's_order": {"agree": 10, "disagree": 0}}, "PBEsol against r²SCAN+rVV10": {"on_each_member's_sign": {"agree": 5, "disagree": 0}, "on_each_pair's_order": {"agree": 10, "disagree": 0}, "mean_difference": -126.0, "mean_absolute_difference_as_percent_of_the_mean_size": 8.3, "mean_absolute_difference_in_changes_between_members_as_percent_of_their_mean_size": 7.6}, "LDA against r²SCAN+rVV10": {"on_each_member's_sign": {"agree": 5, "disagree": 0}, "on_each_pair's_order": {"agree": 10, "disagree": 0}, "mean_difference": -62.0, "mean_absolute_difference_as_percent_of_the_mean_size": 4.3, "mean_absolute_difference_in_changes_between_members_as_percent_of_their_mean_size": 14.0}, "HSE06 against r²SCAN+rVV10": {"on_each_member's_sign": {"agree": 5, "disagree": 0}, "on_each_pair's_order": {"agree": 10, "disagree": 0}, "mean_difference": -134.0, "mean_absolute_difference_as_percent_of_the_mean_size": 8.8, "mean_absolute_difference_in_changes_between_members_as_percent_of_their_mean_size": 16.6}}}]}